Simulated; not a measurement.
{"formula": "Sr3Gd4O9", "space_group": "R3", "property": "effective masses", "method": {"name": "r²SCAN without spin–orbit coupling or phonons, as the bare bands' conductivity masses, averaged over each edge's carriers at 300 K", "program": "The DFT code and BoltzTraP2 26.3.1", "known_error": "We have no test on magnets or on bands as narrow as its holes', whose masses depend strongly on the functional, and whose real carriers often hop as small polarons."}, "notes": ["A carrier's mass is the harmonic mean over directions.", "The distance to the next band is the least at one k-point, among the states within 0.1 eV of the edge.", "A density-of-states mass is that of one band with both spins which would hold as many carriers.", "Spin–orbit coupling on its heavy atoms can change the masses markedly.", "The moments are held in their order, which a real crystal may have lost at 300 K. Another order, even of nearly the same energy, can halve or double a heavy mass.", "The remaining notes are on the crystal's structure and ground state.", "The gap in r²SCAN is typically 20 to 30% too narrow, by our tests.", "r²SCAN can choose the wrong magnetic order, or give one to a crystal that really has none."], "caution": "The crystal's structure or ground state is in some doubt; see the notes after the results.", "values": {"electron_mass_mₑ": 0.66, "electron_masses_by_direction_mₑ": {"in the ab plane": 0.67, "along c": 0.63}, "electron_density_of_states_mass_mₑ": 0.42, "effective_density_of_conduction_states_at_300_K_per_cm3": 6.7e+18, "conduction_bottom_at": "Γ", "distance_to_the_next_conduction_band_of_its_spin_eV": 0.87, "distance_to_the_conduction_bottom_of_the_other_spin_eV": 0.06, "hole_mass_mₑ": 4.4, "hole_masses_by_direction_mₑ": {"in the ab plane": 6.5, "along c": 2.7}, "hole_density_of_states_mass_mₑ": 5.1, "effective_density_of_valence_states_at_300_K_per_cm3": 2.9e+20, "valence_top_at": "Γ", "distance_to_the_next_valence_band_of_its_spin_eV": 0.05, "distance_to_the_valence_top_of_the_other_spin_eV": 0.05}, "structure": {"cell": {"a": 6.008, "c": 25.688}, "sites": [["Sr", "3a", 0, 0, 0], ["Sr", "3a", 0, 0, 0.1771], ["Sr", "3a", 0, 0, 0.5693], ["Gd", "3a", 0, 0, 0.3076], ["Gd", "3a", 0, 0, 0.4333], ["Gd", "3a", 0, 0, 0.7433], ["Gd", "3a", 0, 0, 0.8717], ["O", "9b", 0.0201, 0.6239, 0.0361], ["O", "9b", 0.0665, 0.3369, 0.9226], ["O", "9b", 0.0713, 0.732, 0.4825]], "relaxed_in": "r²SCAN", "starting_structure": "a guess, made by putting other elements into a known structure and scaling its cell"}, "ground_state": {"method": "r²SCAN", "program": "dft", "energy_above_hull_meV_per_atom": 75, "magnetic_order": "ferrimagnetic", "kind_of_order_is_decided_in_this_method": false}, "notes_on_the_results": {"notes": ["The remaining notes are on the crystal's structure and ground state.", "The magnetic order is undecided, since the lowest states are too close to rank with confidence. Its opposed Gd moments are equal, as in an antiferromagnet, and it counts as ferrimagnetic only because no symmetry relates their sites."]}, "run_times": {"this_property": ["r²SCAN single point with band energies, 6 runs (16 atoms, 196 k-points, spin-polarised): from 23 s (bands at 6 k-points) to 1.7 min (bands at 320 k-points) on 16 vCPUs (AMD EPYC), summing to 6.4 min.", "BoltzTraP2, band interpolation and Boltzmann transport (16 atoms, 11 bands, 486 irreducible k-points): 16 s on 4 vCPUs (AMD EPYC).", "Together these used 1.7 vCPU-hours."]}}